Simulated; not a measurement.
{"material": "R3c LiNbO₃(11-20) on P4₂/mnm TiO₂(100)", "family": "junctions of semiconductors and insulators", "design": {"substrate": "TiO2", "film": "LiNbO3", "fit": 1}, "method": "One abrupt interface between two stoichiometric slabs in vacuum, at 0 K, with the film strained to the substrate. Indices are on the axes of each space group's standard setting. Each crystal was relaxed beforehand in r²SCAN+rVV10 in VASP. The learned potential PET-MAD ranked its faces and endings, and with D3 chose the arrangement, and but for magnetic metals and some other magnets set the film's thinning and inner displacements and each slab's far face, which DFT holds as they are. r²SCAN+rVV10 in our DFT code (PAW, 480 eV, dipole correction) relaxed up to 6 Å on each side of the interface, and the same atoms of each slab alone, for up to three pairs of endings. The values are those of the pair with the highest work of separation less the cost of its two cuts, which is the potential's less what the bare slabs gain in DFT. Band edges are those of the unstrained bulk crystals in HSE06, plus any spin–orbit shift from r²SCAN in VASP, lined up by the atoms' potentials in each slab's middle, and followed to the interface along any field there.", "check_against_measurements": {"summary": "The valence offsets were compared with published measurements on 103 pairs, whatever face was measured, and the conduction offsets on 40, many of them derived from measured gaps. They were 0.91 and 0.93 eV off (root mean square). Half of the valence offsets were within 0.38 eV, but 19 missed by over 1 eV, and the worst by 3.9 eV. Sorted afterwards, those with a face that is said to be made neutral by a partly filled plane, or with a warning of a field, did no better than predicting no change, and those with a gap of over 6 eV were about 1.2 eV off. The work and the dipole are unchecked. About a fifth of the library was added after this comparison: most of its magnets, ordered alloys and semimetals, every crystal of over 24 atoms, and those with Pr, Nd or a noble gas.", "properties": {"valence offset": {"bar": "missed, with a mean error in a change of 0.92 eV, against a bar of 0.35 and 1.76 for predicting no change", "least_change_taken_as_resolved": "0.95 eV"}, "conduction offset": {"bar": "missed, with a mean error in a change of 0.70 eV, against a bar of 0.35 and 1.42 for predicting no change", "least_change_taken_as_resolved": "0.95 eV"}}}, "known_limit": "Our DFT code often warns that a k-mesh, which is shifted off Γ, lacks the crystal's symmetry. For 107 bulk crystals with that warning, the HSE06 gaps were within 0.1 eV of VASP's. Its effect on the slabs is untested.", "warnings": ["Nothing tests how far the two crystals would react in time, or whether this interface could be grown. Other faces, endings or oxygen contents can give very different values."], "caution": "Some of these results are doubtful; see the notes after them.", "substrate": {"formula": "TiO2", "space_group": "P4_2/mnm", "lattice_lengths_A": [4.587, 4.587, 2.957], "face": "(100)", "cells_in_the_ending": 1, "outer_planes_before_relaxing": "O, Ti at 0.9 Å, O at 1.8 Å, O at 2.3 Å", "on_the_relaxed_bare_face": "each element's outermost atom lies at a depth of 0.0 Å for O and 1.0 Å for Ti", "hse06_gap_eV": 3.37, "r2scan_rvv10_gap_without_spin_orbit_coupling_eV": 2.21, "spin_orbit_coupling_included": false, "bare_ionisation_energy_eV": 8.38, "bare_electron_affinity_eV": 5.0}, "film": {"formula": "LiNbO3", "space_group": "R3c", "lattice_lengths_A": [5.112, 5.112, 13.817], "face": "(11-20)", "cells_in_the_ending": 1, "outer_planes_before_relaxing": "O, O at 0.7 Å, O at 1.0 Å, Li₂Nb₂ at 1.7 Å (the cut goes through a plane of O₃, and leaves it partly filled, with O)", "on_the_relaxed_bare_face": "each element's outermost atom lies at a depth of 0.0 Å for O, 1.2 Å for Nb and 1.6 Å for Li", "note": "The lattice lengths are the unstrained crystal's, and the bare levels the strained film's.", "hse06_gap_eV": 5.04, "r2scan_rvv10_gap_without_spin_orbit_coupling_eV": 4.02, "spin_orbit_coupling_included": true, "bare_ionisation_energy_eV": 9.08, "bare_electron_affinity_eV": 4.04}, "fit": "1 cell of LiNbO₃(11-20) on 3 of TiO₂(100), with [1-10-1] along [01-1], in 40.7 Å² and 152 atoms; the film is strained by +0.2% and −0.4% in the plane and +0.1% along its normal", "values": {"valence_offset_eV": -1.04, "conduction_offset_eV": 0.62, "work_of_separation_J_per_m2": 2.3, "shortest_distance_across_A": 1.82, "interface_dipole_eV": -0.34, "alignment": "straddling (type I), with the lower conduction edge in TiO₂ and the higher valence edge in TiO₂"}, "standard_errors": {"work_of_separation_J_per_m2": 0.05, "interface_dipole_eV": 0.43}, "definitions": {"valence_offset_eV": "The film's valence edge less the substrate's.", "conduction_offset_eV": "The film's conduction edge less the substrate's.", "work_of_separation_J_per_m2": "The energy to part the interface into two relaxed slabs, with the film still strained.", "shortest_distance_across_A": "The shortest distance between an atom of the substrate and one of the film.", "interface_dipole_eV": "How far joining raises the film's levels against the substrate's, from where a common vacuum level puts them.", "standard_errors": "Rough allowances for tied endings, a field in a slab, charge in r²SCAN's bands or a semimetal's gap on the k-mesh. They aren't statistical, and leave out the method's own error."}, "search": ["the learned potential PET-MAD, with D3's dispersion, relaxed 32 placings of 2 pairs of endings, and has a work of separation of 2.29 J/m² for this one", "TiO₂ ends, before relaxing and in one cell of its face, in O, Ti at 0.9 Å, O at 1.8 Å, O at 2.3 Å", "LiNbO₃ ends, before relaxing and in one cell of its face, in O, O at 0.7 Å, O at 1.0 Å, Li₂Nb₂ at 1.7 Å (the cut goes through a plane of O₃, and leaves it partly filled, with O)"], "other_endings": ["in the same DFT with LiNbO₃ ending in O₂, O at 0.3 Å, Li₂Nb₂ at 1.0 Å, O₂ at 1.8 Å, which ranks 0.04 J/m² behind: valence offset −1.05 eV, conduction offset +0.61 eV, dipole −1.20 eV and work of separation 2.40 J/m², with a bare ionisation energy of 8.23 eV for LiNbO₃ and O–Ti nearest across (its joined cell's furthest atom, of Li, moved 0.33 Å)", "another pair of endings ties with the first, in this ranking or in the potential's alone, so its values could have come first"], "bonding": "shortest distance across 1.82 Å (O–Ti, the film's atom first); contacts within 1.17 times their covalent radii and 0.7 Å of both atoms' shortest: O–Ti 7.4 per nm² at 1.82–2.24 Å, Nb–O 4.9 per nm² at 1.91–2.11 Å, Li–O 4.9 per nm² at 1.91–2.12 Å", "structure": {"cell_A": [[2.957, 4.587, 0.0], [-5.915, 4.587, 0.0], [0.0, 0.0, 53.76]], "symbols": "O Ti O O Ti O O Ti O O Ti O O Ti O O Ti O O Ti O O Ti O O Ti O O Ti O O Ti O O Ti O O Ti O O Ti O O Ti O O Ti O O Ti O O Ti O O Ti O O Ti O O Ti O O Ti O O Ti O O Ti O O O O Li Li Nb Nb O O O O O O Li Li Nb Nb O O O O O O Li Li Nb Nb O O O O O O Li Li Nb Nb O O O O O O Li Li Nb Nb O O O O O O Li Li Nb Nb O O O O O O Li Li Nb Nb O O O O O O Li Li Nb Nb O O O", "substrate_atoms": 72, "positions_from_the_learned_potential_A": [[-2.96, 6.3, 7.38], [-1.48, 6.8, 8.36], [-2.95, 8.0, 9.14], [-1.48, 5.59, 9.73], [-2.97, 4.55, 10.6], [-4.44, 3.74, 11.5], [-2.96, 6.04, 12.01], [-1.48, 6.88, 12.91], [-2.96, 7.78, 13.81], [-1.48, 5.49, 14.31], [-2.96, 4.59, 15.21], [-4.44, 3.69, 16.11], [-2.96, 5.98, 16.6], [-1.48, 6.88, 17.5], [-2.96, 7.78, 18.4], [-1.48, 5.49, 18.9], [-2.96, 4.59, 19.79], [-4.44, 3.69, 20.68], [-2.96, 5.97, 21.21], [-1.46, 6.96, 22.16], [-2.97, 7.8, 22.98], [-1.45, 5.57, 23.55], [-2.89, 4.75, 24.54], [-4.39, 3.65, 25.29], [-0.0, 1.71, 7.38], [-4.44, 6.8, 8.36], [0.0, 3.41, 9.14], [-4.44, 5.59, 9.73], [-2.97, 9.14, 10.6], [1.48, 3.74, 11.5], [0.0, 1.45, 12.01], [1.48, 2.29, 12.91], [-0.0, 3.19, 13.81], [-4.44, 5.49, 14.31], [0.0, 0.0, 15.21], [1.48, 3.69, 16.11], [-0.0, 1.4, 16.6], [1.48, 2.29, 17.5], [-0.0, 3.19, 18.4], [-4.44, 5.49, 18.9], [0.0, 0.0, 19.79], [1.48, 3.69, 20.68], [0.01, 1.38, 21.2], [-4.43, 6.83, 22.01], [0.0, 3.21, 22.94], [-4.45, 5.56, 23.55], [-0.04, 0.09, 24.27], [1.45, 3.7, 25.29], [-0.0, 6.3, 7.38], [-1.48, 2.21, 8.36], [-2.95, 3.41, 9.14], [1.48, 5.59, 9.73], [-0.01, 4.55, 10.6], [-1.48, 3.74, 11.5], [0.0, 6.04, 12.01], [-1.48, 2.29, 12.91], [-2.96, 3.19, 13.81], [1.48, 5.49, 14.31], [-0.0, 4.59, 15.21], [-1.48, 3.69, 16.11], [0.0, 5.98, 16.6], [-1.48, 2.29, 17.5], [-2.96, 3.19, 18.4], [1.48, 5.49, 18.9], [-0.0, 4.59, 19.79], [-1.47, 3.69, 20.67], [-0.01, 5.98, 21.2], [-1.54, 2.31, 22.08], [-2.95, 3.24, 22.94], [1.47, 5.54, 23.51], [-0.07, 4.41, 24.34], [-1.5, 3.68, 25.2], [-2.13, 6.05, 46.38], [1.28, 3.67, 45.73], [-1.62, 3.34, 45.49], [0.15, 6.54, 44.63], [-3.07, 8.83, 44.76], [-2.65, 5.04, 45.08], [0.13, 2.68, 44.85], [-4.57, 5.59, 44.89], [-1.21, 1.13, 43.9], [-1.53, 5.76, 43.77], [-3.16, 3.52, 43.31], [0.25, 3.43, 43.15], [-3.02, 8.02, 42.93], [-4.36, 6.6, 42.09], [-1.52, 4.24, 42.3], [1.53, 4.92, 42.24], [-1.43, 7.24, 42.25], [0.0, 5.8, 41.6], [-2.74, 5.77, 41.34], [-0.07, 1.18, 41.25], [1.38, 3.48, 40.68], [-4.21, 3.49, 40.59], [-1.49, 3.5, 40.35], [0.02, 6.51, 39.68], [-2.93, 8.8, 39.69], [-2.93, 4.92, 39.68], [0.03, 2.63, 39.69], [-4.45, 5.79, 39.01], [-1.25, 1.2, 38.78], [-1.58, 5.78, 38.69], [-3.06, 3.48, 38.12], [0.23, 3.49, 38.03], [-2.97, 8.09, 37.8], [-4.41, 6.51, 37.12], [-1.45, 4.21, 37.13], [1.5, 4.92, 37.12], [-1.45, 7.21, 37.13], [-0.01, 5.79, 36.46], [-2.73, 5.79, 36.22], [-0.1, 1.19, 36.13], [1.38, 3.48, 35.56], [-4.21, 3.49, 35.47], [-1.49, 3.5, 35.24], [0.02, 6.51, 34.57], [-2.93, 8.8, 34.57], [-2.93, 4.92, 34.56], [0.03, 2.63, 34.57], [-4.45, 5.79, 33.9], [-1.25, 1.2, 33.66], [-1.58, 5.78, 33.57], [-3.06, 3.48, 33.01], [0.23, 3.49, 32.91], [-2.97, 8.09, 32.68], [-4.41, 6.51, 32.01], [-1.45, 4.21, 32.02], [1.5, 4.92, 32.01], [-1.45, 7.21, 32.01], [-0.01, 5.79, 31.34], [-2.73, 5.79, 31.09], [-0.1, 1.21, 31.04], [1.4, 3.49, 30.46], [-4.21, 3.48, 30.36], [-1.48, 3.52, 30.12], [-0.01, 6.54, 29.44], [-2.9, 8.8, 29.49], [-2.96, 4.91, 29.44], [0.04, 2.64, 29.48], [-4.48, 5.77, 28.81], [-1.29, 1.25, 28.61], [-1.6, 5.74, 28.42], [-3.11, 3.44, 27.9], [0.25, 3.49, 27.8], [-2.99, 8.09, 27.61], [-4.5, 6.66, 26.6], [-1.46, 4.16, 27.05], [1.51, 4.96, 26.98], [-1.53, 7.19, 26.88], [-0.03, 5.73, 26.15], [-0.08, 1.12, 25.94], [-2.81, 5.87, 25.97]], "relaxed_positions_A": [[-2.96, 6.3, 7.38], [-1.48, 6.8, 8.36], [-2.95, 8.0, 9.14], [-1.48, 5.59, 9.73], [-2.97, 4.55, 10.6], [-4.44, 3.74, 11.5], [-2.96, 6.04, 12.01], [-1.48, 6.88, 12.91], [-2.96, 7.78, 13.81], [-1.48, 5.49, 14.31], [-2.96, 4.59, 15.21], [-4.44, 3.69, 16.11], [-2.96, 5.98, 16.6], [-1.48, 6.88, 17.5], [-2.96, 7.78, 18.4], [-1.48, 5.49, 18.9], [-2.96, 4.59, 19.79], [-4.44, 3.69, 20.68], [-2.96, 5.97, 21.21], [-1.46, 6.94, 22.16], [-2.97, 7.8, 22.98], [-1.46, 5.57, 23.54], [-2.9, 4.74, 24.54], [-4.39, 3.64, 25.29], [-0.0, 1.71, 7.38], [-4.44, 6.8, 8.36], [0.0, 3.41, 9.14], [-4.44, 5.59, 9.73], [-2.97, 9.14, 10.6], [1.48, 3.74, 11.5], [0.0, 1.45, 12.01], [1.48, 2.29, 12.91], [0.0, 3.19, 13.81], [-4.44, 5.49, 14.31], [0.0, 0.0, 15.21], [1.48, 3.69, 16.11], [0.0, 1.4, 16.6], [1.48, 2.29, 17.5], [0.0, 3.19, 18.4], [-4.44, 5.49, 18.9], [0.0, 0.0, 19.79], [1.48, 3.68, 20.69], [0.0, 1.38, 21.2], [-4.43, 6.83, 22.02], [0.0, 3.21, 22.95], [-4.45, 5.55, 23.55], [-0.04, 0.08, 24.27], [1.44, 3.7, 25.29], [-0.0, 6.3, 7.38], [-1.48, 2.21, 8.36], [-2.95, 3.41, 9.14], [1.48, 5.59, 9.73], [-0.01, 4.55, 10.6], [-1.48, 3.74, 11.5], [0.0, 6.04, 12.01], [-1.48, 2.29, 12.91], [-2.96, 3.19, 13.81], [1.48, 5.49, 14.31], [0.0, 4.59, 15.21], [-1.48, 3.69, 16.11], [0.0, 5.98, 16.6], [-1.48, 2.29, 17.5], [-2.96, 3.19, 18.4], [1.48, 5.49, 18.9], [0.0, 4.59, 19.79], [-1.47, 3.68, 20.67], [-0.01, 5.98, 21.2], [-1.54, 2.31, 22.08], [-2.95, 3.24, 22.94], [1.47, 5.54, 23.51], [-0.07, 4.42, 24.34], [-1.5, 3.67, 25.19], [-2.13, 6.05, 46.4], [1.28, 3.67, 45.75], [-1.62, 3.33, 45.52], [0.15, 6.53, 44.66], [-3.07, 8.83, 44.78], [-2.64, 5.03, 45.11], [0.13, 2.68, 44.87], [-4.57, 5.58, 44.92], [-1.21, 1.13, 43.92], [-1.53, 5.75, 43.8], [-3.16, 3.51, 43.34], [0.26, 3.42, 43.17], [-3.01, 8.01, 42.95], [-4.36, 6.59, 42.12], [-1.52, 4.23, 42.32], [1.53, 4.92, 42.26], [-1.43, 7.23, 42.28], [0.01, 5.8, 41.62], [-2.74, 5.76, 41.36], [-0.07, 1.18, 41.28], [1.38, 3.48, 40.7], [-4.21, 3.49, 40.61], [-1.49, 3.49, 40.38], [0.03, 6.5, 39.71], [-2.93, 8.79, 39.71], [-2.93, 4.91, 39.71], [0.03, 2.62, 39.71], [-4.45, 5.79, 39.04], [-1.25, 1.19, 38.81], [-1.58, 5.77, 38.71], [-3.06, 3.48, 38.15], [0.23, 3.49, 38.05], [-2.97, 8.08, 37.82], [-4.41, 6.5, 37.15], [-1.45, 4.2, 37.16], [1.51, 4.91, 37.15], [-1.45, 7.21, 37.16], [-0.01, 5.79, 36.48], [-2.73, 5.78, 36.25], [-0.1, 1.18, 36.15], [1.38, 3.48, 35.59], [-4.2, 3.49, 35.5], [-1.49, 3.49, 35.26], [0.03, 6.5, 34.59], [-2.93, 8.79, 34.6], [-2.93, 4.91, 34.59], [0.03, 2.62, 34.6], [-4.45, 5.79, 33.92], [-1.25, 1.19, 33.69], [-1.58, 5.77, 33.6], [-3.06, 3.48, 33.03], [0.23, 3.49, 32.94], [-2.97, 8.08, 32.71], [-4.41, 6.5, 32.03], [-1.45, 4.2, 32.04], [1.51, 4.91, 32.03], [-1.45, 7.21, 32.04], [-0.01, 5.79, 31.37], [-2.73, 5.79, 31.11], [-0.1, 1.21, 31.05], [1.4, 3.49, 30.48], [-4.21, 3.48, 30.38], [-1.47, 3.52, 30.13], [-0.02, 6.52, 29.46], [-2.9, 8.78, 29.5], [-2.96, 4.9, 29.45], [0.05, 2.63, 29.49], [-4.48, 5.78, 28.82], [-1.29, 1.25, 28.62], [-1.61, 5.74, 28.43], [-3.12, 3.44, 27.9], [0.25, 3.49, 27.81], [-2.98, 8.09, 27.61], [-4.49, 6.65, 26.64], [-1.47, 4.14, 27.05], [1.51, 4.96, 26.99], [-1.52, 7.17, 26.87], [-0.03, 5.73, 26.15], [-0.09, 1.12, 25.95], [-2.81, 5.87, 25.97]], "largest_force_eV_per_A": 0.011}, "notes_on_the_results": {"warnings": ["LiNbO₃'s bare levels, and so the dipole, are those of its partly filled plane, and may be far from a real surface's. So may the line-up, where the crystals hardly bond.", "The joined cell has rearranged, moving an atom of O in LiNbO₃ by 2.8 Å, and another search could end elsewhere."]}, "run_times": ["structure search with the learned potential PET-MAD and D3 (152 atoms): 253 s on 16 vCPUs (Intel Xeon).", "r²SCAN+rVV10 potentials and edges of a bulk crystal in our DFT code, 2 runs (6 to 10 atoms): 4 to 6 s each on 16 vCPUs (AMD EPYC).", "HSE06 band edges of a bulk crystal in our DFT code, 2 runs (6 to 10 atoms): 6 to 9 s each on 16 vCPUs (AMD EPYC).", "r²SCAN+rVV10 relaxation of a slab in our DFT code, 5 runs (72 to 152 atoms): 34 to 242 s each on 16 vCPUs (AMD EPYC).", "r²SCAN+rVV10 single point of a slab in our DFT code, 5 runs (72 to 152 atoms): 45 to 189 s each on 16 vCPUs (AMD EPYC)."]}